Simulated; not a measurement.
{"material": "Pmmn Cu₃Al(001) on P6₃/mmc SrCuAs(0001)", "family": "metals on semiconductors and insulators", "design": {"substrate": "SrCuAs", "film": "Cu3Al", "fit": 1}, "method": "One abrupt interface between two stoichiometric slabs in vacuum, at 0 K, with the film strained to the substrate. Indices are on the axes of each space group's standard setting. Each crystal was relaxed beforehand in r²SCAN+rVV10 in VASP. The learned potential PET-MAD ranked its faces and endings, and with D3 chose the arrangement, and but for magnetic metals and some other magnets set the film's thinning and inner displacements and each slab's far face, which DFT holds as they are. r²SCAN+rVV10 in our DFT code (PAW, 480 eV, dipole correction) relaxed up to 6 Å on each side of the interface, and the same atoms of each slab alone, for up to three pairs of endings. The values are those of the pair with the highest work of separation less the cost of its two cuts, which is the potential's less what the bare slabs gain in DFT. Band edges are those of the unstrained bulk crystals in HSE06, plus any spin–orbit shift from r²SCAN in VASP, lined up by the atoms' potentials in each slab's middle, and followed to the interface along any field there.", "check_against_measurements": {"summary": "The barriers were compared with published measurements on 249 pairs, whatever face was measured and with a pair's two barriers related by its measured gap, and were 0.45 eV off for electrons and 0.53 for holes (root mean square), with the largest misses on wide gaps. Their differences between two substrates under one metal beat predicting none, though for electrons only narrowly without the gaps of over 5 eV, but those between two metals on one substrate didn't: they were 0.44 eV off against 0.38, though 70% of those measured at 0.2 eV or more had the right sign. The works were compared with those of 62 pairs, mostly from liquid drops on ceramics or glass and then raised by 28% (the median by which the solid metals' calculated surface energies exceed their liquids' measured surface tensions), and were 0.76 J/m² too high on average, most of all on nitrides, SiC and diamond, and their differences were worse than predicting none (1.04 against 0.54 J/m²). The dipole is unchecked. Where two metals' barriers were calculated to differ by 0.65 eV or more, the measured difference was typically a third of that, so a ranking of metals is the calculation's, and may not hold in real contacts. The 25 electron barriers that were calculated at 0.6 eV or less, with 1.5 eV or more for holes, were 0.5 eV too low on average. About a fifth of the library was added after this comparison: most of its magnets, ordered alloys and semimetals, every crystal of over 24 atoms, and those with Pr, Nd or a noble gas. Eleven electron barriers with those metals, seven of them Cr's, were then 0.77 eV off, or 0.43 without Cr on BN, which was 2.2 eV too low. Three more were stopped unfinished.", "properties": {"electron barrier": {"bar": "missed, with an error in a change of substrate of 0.63 eV, against a bar of 0.40 and 1.31 for predicting no change", "least_change_taken_as_resolved": "0.65 eV"}, "hole barrier": {"bar": "missed, with an error in a change of substrate of 0.80 eV, against a bar of 0.40 and 1.71 for predicting no change", "least_change_taken_as_resolved": "0.8 eV"}}, "failed": {"a barrier's change between two metals on one substrate": "an error of 0.44 eV, against a bar of 0.40 and 0.38 for predicting no change", "work of separation": "an error in a change of 1.04 J/m², against a bar of 0.45 and 0.54 for predicting no change"}}, "known_limit": "Against measurements of liquid metals on crystals with a gap, this method's works of separation did worse than predicting no change. They are those of ideal, clean faces, and can be many times the measured ones, above all on diamond, SiC and nitrides.", "warnings": ["Nothing tests how far the two crystals would react in time, or whether this interface could be grown. Other faces, endings or oxygen contents can give very different values."], "caution": "Some of these results are doubtful; see the notes after them.", "substrate": {"formula": "SrCuAs", "space_group": "P6_3/mmc", "lattice_lengths_A": [4.242, 4.242, 8.512], "face": "(0001)", "cells_in_the_ending": 2, "outer_planes_before_relaxing": "Sr, Cu₂As₂ at 2.1 Å", "on_the_relaxed_bare_face": "each element's outermost atom lies at a depth of 0.0 Å for Sr, 1.7 Å for As and 1.7 Å for Cu", "hse06_gap_eV": 0.52, "r2scan_rvv10_gap_without_spin_orbit_coupling_eV": 0.11, "spin_orbit_coupling_included": true, "bare_ionisation_energy_eV": 2.03, "bare_electron_affinity_eV": 1.51}, "film": {"formula": "Cu3Al", "space_group": "Pmmn", "lattice_lengths_A": [4.175, 5.096, 4.498], "face": "(001)", "cells_in_the_ending": 1, "outer_planes_before_relaxing": "Cu₂, CuAl at 0.8 Å, CuAl at 2.3 Å", "on_the_relaxed_bare_face": "each element's outermost atom lies at a depth of 0.0 Å for Cu and 0.6 Å for Al", "note": "The lattice lengths are the unstrained crystal's, and the bare levels the strained film's.", "bare_work_function_eV": 4.75}, "fit": "3 cells of Cu₃Al(001) on 4 of SrCuAs(0001), with [100] along [2-1-10], in 62.3 Å² and 144 atoms; the film is strained by +1.6% and −3.9% in the plane and +1.3% along its normal", "values": {"electron_barrier_eV": 0.77, "hole_barrier_eV": -0.25, "work_of_separation_J_per_m2": 1.18, "shortest_distance_across_A": 3.15, "interface_dipole_eV": 2.47}, "standard_errors": {"work_of_separation_J_per_m2": 0.01, "electron_barrier_eV": 0.25, "hole_barrier_eV": 0.25, "interface_dipole_eV": 0.27, "shortest_distance_across_A": 0.01}, "definitions": {"electron_barrier_eV": "The substrate's conduction edge less the Fermi level.", "hole_barrier_eV": "The Fermi level less the substrate's valence edge.", "work_of_separation_J_per_m2": "The energy to part the interface into two relaxed slabs, with the film still strained.", "shortest_distance_across_A": "The shortest distance between an atom of the substrate and one of the film.", "interface_dipole_eV": "How far joining raises the film's levels against the substrate's, from where a common vacuum level puts them.", "standard_errors": "Rough allowances for tied endings, a field in a slab, charge in r²SCAN's bands or a semimetal's gap on the k-mesh. They aren't statistical, and leave out the method's own error."}, "search": ["the learned potential PET-MAD, with D3's dispersion, relaxed 32 placings of 2 pairs of endings, and has a work of separation of 1.29 J/m² for this one", "SrCuAs(0001) is made neutral by a partly filled outer plane, and ends, before relaxing and in 2 cells of its face, in Sr, Cu₂As₂ at 2.1 Å", "Cu₃Al ends, before relaxing and in one cell of its face, in Cu₂, CuAl at 0.8 Å, CuAl at 2.3 Å"], "other_endings": ["in the same DFT with Cu₃Al ending in CuAl, Cu₂ at 0.8 Å, Cu₂ at 2.2 Å, which ranks 0.04 J/m² behind: electron barrier 0.77 eV, hole barrier −0.25 eV, dipole +2.23 eV and work of separation 1.15 J/m², with a bare work function of 4.51 eV for Cu₃Al and Cu–Sr nearest across (its joined cell's furthest atom, of Al, moved 0.31 Å; less sure, for charge in r²SCAN's own bands, a negative barrier and states deep in a bare slab's gap)", "another pair of endings ties with the first, in this ranking or in the potential's alone, so its values could have come first"], "bonding": "shortest distance across 3.15 Å (Cu–Sr, the film's atom first); contacts within 1.17 times their covalent radii and 0.7 Å of both atoms' shortest: Cu–Sr 12.8 per nm² at 3.15–3.79 Å, Al–Sr 3.2 per nm² at 3.27–3.38 Å", "structure": {"cell_A": [[-2.121, 3.674, 0.0], [-12.726, -7.347, 0.0], [0.0, 0.0, 53.76]], "symbols": "Sr Cu As Cu As Sr Sr Cu As Cu As Sr Sr Cu As Cu As Sr Sr Cu As Cu As Sr Sr Cu As Cu As Sr Sr Cu As Cu As Sr Sr Cu As Cu As Sr Sr Cu As Cu As Sr Sr Cu As Cu As Sr Sr Cu As Cu As Sr Sr Cu As Cu As Sr Sr Cu As Cu As Sr Cu Cu Cu Al Al Cu Cu Cu Cu Cu Cu Al Al Cu Cu Cu Cu Cu Cu Al Al Cu Cu Cu Cu Cu Cu Al Al Cu Cu Cu Cu Cu Cu Al Al Cu Cu Cu Cu Cu Cu Al Al Cu Cu Cu Cu Cu Cu Al Al Cu Cu Cu Cu Cu Cu Al Al Cu Cu Cu Cu Cu Cu Al Al Cu Cu Cu", "substrate_atoms": 72, "positions_from_the_learned_potential_A": [[-12.67, -7.31, 7.33], [-4.3, 2.42, 9.02], [-2.15, 1.21, 9.01], [-6.31, -1.19, 9.16], [-4.24, -2.44, 9.15], [-0.01, -0.01, 11.23], [-4.23, 0.01, 11.19], [-2.12, 1.22, 13.32], [-4.24, 2.45, 13.32], [-4.24, -2.45, 13.32], [-6.36, -1.22, 13.32], [0.0, 0.0, 15.45], [-4.24, -0.0, 15.45], [-4.24, 2.45, 17.58], [-2.12, 1.22, 17.58], [-6.36, -1.22, 17.58], [-4.24, -2.45, 17.58], [0.0, 0.0, 19.71], [-4.24, -0.0, 19.71], [-2.12, 1.22, 21.84], [-4.24, 2.45, 21.84], [-4.24, -2.45, 21.84], [-6.36, -1.22, 21.84], [0.0, 0.0, 23.96], [-4.24, -0.0, 23.96], [-4.24, 2.45, 26.09], [-2.12, 1.22, 26.09], [-6.36, -1.22, 26.09], [-4.24, -2.45, 26.09], [-0.02, -0.01, 28.24], [-4.24, 0.01, 28.25], [-2.07, 1.25, 30.38], [-2.11, -1.21, 30.34], [-4.28, -2.47, 30.32], [-6.36, -1.22, 30.31], [-4.22, 0.03, 32.3], [-6.3, -3.64, 7.33], [-10.66, -1.26, 9.02], [-8.51, -2.46, 9.01], [-12.67, -4.87, 9.16], [-10.6, -6.12, 9.15], [-6.37, -3.68, 11.23], [-10.59, -3.67, 11.19], [-8.48, -2.45, 13.32], [-10.6, -1.22, 13.32], [-10.6, -6.12, 13.32], [-12.73, -4.9, 13.32], [-8.48, -0.0, 15.45], [-10.6, -3.67, 15.45], [-10.6, -1.22, 17.58], [-8.48, -2.45, 17.58], [-12.73, -4.9, 17.58], [-10.6, -6.12, 17.58], [-8.48, -0.0, 19.71], [-10.6, -3.67, 19.71], [-8.48, -2.45, 21.84], [-10.6, -1.22, 21.84], [-10.6, -6.12, 21.84], [-12.73, -4.9, 21.84], [-8.48, -0.0, 23.96], [-10.6, -3.67, 23.96], [-10.6, -1.22, 26.09], [-8.48, -2.45, 26.09], [-12.73, -4.9, 26.09], [-10.6, -6.12, 26.09], [-6.38, -3.68, 28.3], [-10.58, -3.66, 28.24], [-8.45, -2.43, 30.46], [-8.49, -4.9, 30.4], [-10.65, -6.15, 30.25], [-12.74, -4.9, 30.22], [-10.76, -3.75, 32.3], [-8.75, -2.55, 46.42], [-6.61, -1.31, 46.43], [-8.74, -4.99, 45.78], [-6.62, -3.77, 45.87], [-9.8, -3.15, 44.25], [-7.68, -1.93, 44.24], [-7.68, -4.37, 43.5], [-5.57, -3.16, 43.5], [-8.74, -2.54, 42.05], [-6.63, -1.32, 42.05], [-8.74, -4.99, 41.26], [-6.62, -3.77, 41.24], [-9.8, -3.15, 39.83], [-7.68, -1.93, 39.81], [-7.68, -4.38, 39.02], [-5.57, -3.16, 39.02], [-8.74, -2.54, 37.59], [-6.63, -1.32, 37.57], [-8.74, -4.99, 36.87], [-6.62, -3.77, 36.76], [-9.78, -3.15, 35.34], [-7.69, -1.94, 35.24], [-7.7, -4.39, 34.55], [-5.55, -3.15, 34.56], [-4.5, -0.1, 46.42], [-2.37, 1.14, 46.43], [-4.5, -2.54, 45.78], [-2.38, -1.32, 45.87], [-5.56, -0.71, 44.25], [-3.44, 0.52, 44.24], [-3.43, -1.93, 43.5], [-1.32, -0.71, 43.5], [-4.5, -0.09, 42.05], [-2.38, 1.13, 42.05], [-4.5, -2.54, 41.26], [-2.38, -1.32, 41.24], [-5.56, -0.71, 39.83], [-3.44, 0.52, 39.81], [-3.44, -1.93, 39.03], [-1.31, -0.7, 39.01], [-4.5, -0.1, 37.58], [-2.37, 1.14, 37.56], [-4.5, -2.55, 36.85], [-2.37, -1.31, 36.82], [-5.58, -0.72, 35.28], [-3.43, 0.52, 35.32], [-3.44, -1.94, 34.69], [-1.34, -0.72, 34.57], [-12.99, -4.99, 46.42], [-10.86, -3.76, 46.43], [-0.26, -0.09, 45.78], [-10.86, -6.22, 45.87], [-1.32, 1.74, 44.25], [-11.92, -4.38, 44.24], [-11.92, -6.82, 43.5], [-9.81, -5.61, 43.5], [-12.98, -4.99, 42.05], [-10.87, -3.77, 42.05], [-0.26, -0.09, 41.26], [-10.87, -6.22, 41.24], [-1.32, 1.74, 39.83], [-11.93, -4.38, 39.81], [-11.93, -6.83, 39.01], [-9.8, -5.6, 39.04], [-13.0, -5.0, 37.56], [-10.87, -3.77, 37.59], [-0.26, -0.1, 36.78], [-10.87, -6.22, 36.82], [-1.32, 1.74, 35.12], [-11.93, -4.39, 35.29], [-11.9, -6.82, 34.58], [-9.79, -5.61, 34.69]], "relaxed_positions_A": [[-12.67, -7.31, 7.33], [-4.3, 2.42, 9.02], [-2.15, 1.21, 9.01], [-6.31, -1.19, 9.16], [-4.24, -2.44, 9.15], [-0.01, -0.01, 11.23], [-4.23, 0.01, 11.19], [-2.12, 1.22, 13.32], [-4.24, 2.45, 13.32], [-4.24, -2.45, 13.32], [-6.36, -1.22, 13.32], [0.0, 0.0, 15.45], [-4.24, 0.0, 15.45], [-4.24, 2.45, 17.58], [-2.12, 1.22, 17.58], [-6.36, -1.22, 17.58], [-4.24, -2.45, 17.58], [0.0, 0.0, 19.71], [-4.24, 0.0, 19.71], [-2.12, 1.22, 21.84], [-4.24, 2.45, 21.84], [-4.24, -2.45, 21.84], [-6.36, -1.22, 21.84], [0.0, 0.0, 23.96], [-4.24, 0.0, 23.96], [-4.24, 2.45, 26.09], [-2.12, 1.22, 26.09], [-6.36, -1.22, 26.09], [-4.24, -2.45, 26.09], [-0.02, -0.01, 28.25], [-4.24, 0.0, 28.26], [-2.09, 1.25, 30.43], [-2.1, -1.21, 30.36], [-4.3, -2.48, 30.37], [-6.35, -1.21, 30.33], [-4.23, 0.02, 32.36], [-6.3, -3.64, 7.33], [-10.66, -1.26, 9.02], [-8.51, -2.46, 9.01], [-12.67, -4.87, 9.16], [-10.6, -6.12, 9.15], [-6.37, -3.68, 11.23], [-10.59, -3.67, 11.19], [-8.48, -2.45, 13.32], [-10.6, -1.22, 13.32], [-10.6, -6.12, 13.32], [-12.73, -4.9, 13.32], [-8.48, 0.0, 15.45], [-10.6, -3.67, 15.45], [-10.6, -1.22, 17.58], [-8.48, -2.45, 17.58], [-12.73, -4.9, 17.58], [-10.6, -6.12, 17.58], [-8.48, 0.0, 19.71], [-10.6, -3.67, 19.71], [-8.48, -2.45, 21.84], [-10.6, -1.22, 21.84], [-10.6, -6.12, 21.84], [-12.73, -4.9, 21.84], [-8.48, 0.0, 23.96], [-10.6, -3.67, 23.96], [-10.6, -1.22, 26.09], [-8.48, -2.45, 26.09], [-12.73, -4.9, 26.09], [-10.6, -6.12, 26.09], [-6.38, -3.68, 28.3], [-10.58, -3.66, 28.26], [-8.46, -2.43, 30.51], [-8.48, -4.89, 30.42], [-10.67, -6.16, 30.32], [-12.73, -4.89, 30.25], [-10.76, -3.75, 32.35], [-8.74, -2.55, 46.5], [-6.61, -1.32, 46.5], [-8.74, -5.0, 45.85], [-6.62, -3.78, 45.94], [-9.8, -3.16, 44.32], [-7.68, -1.94, 44.31], [-7.67, -4.38, 43.57], [-5.56, -3.17, 43.57], [-8.74, -2.55, 42.12], [-6.62, -1.33, 42.12], [-8.74, -5.0, 41.33], [-6.62, -3.78, 41.31], [-9.8, -3.16, 39.9], [-7.68, -1.94, 39.88], [-7.67, -4.38, 39.08], [-5.56, -3.17, 39.07], [-8.73, -2.54, 37.64], [-6.63, -1.33, 37.63], [-8.73, -5.0, 36.93], [-6.62, -3.78, 36.77], [-9.77, -3.15, 35.41], [-7.68, -1.94, 35.24], [-7.69, -4.4, 34.6], [-5.55, -3.16, 34.61], [-4.5, -0.11, 46.5], [-2.37, 1.13, 46.5], [-4.5, -2.55, 45.85], [-2.37, -1.33, 45.94], [-5.56, -0.71, 44.32], [-3.44, 0.51, 44.31], [-3.43, -1.93, 43.57], [-1.32, -0.72, 43.57], [-4.5, -0.1, 42.12], [-2.38, 1.12, 42.12], [-4.5, -2.55, 41.33], [-2.38, -1.33, 41.31], [-5.56, -0.71, 39.9], [-3.44, 0.51, 39.88], [-3.44, -1.94, 39.09], [-1.31, -0.71, 39.07], [-4.5, -0.1, 37.63], [-2.37, 1.13, 37.62], [-4.51, -2.56, 36.92], [-2.36, -1.32, 36.87], [-5.58, -0.73, 35.36], [-3.43, 0.51, 35.36], [-3.44, -1.95, 34.75], [-1.34, -0.73, 34.64], [-12.98, -5.0, 46.5], [-10.85, -3.77, 46.5], [-0.25, -0.1, 45.85], [-10.86, -6.22, 45.94], [-1.32, 1.73, 44.32], [-11.92, -4.39, 44.31], [-11.91, -6.83, 43.57], [-9.8, -5.62, 43.57], [-12.98, -5.0, 42.12], [-10.86, -3.78, 42.12], [-0.26, -0.1, 41.33], [-10.86, -6.22, 41.31], [-1.32, 1.73, 39.9], [-11.92, -4.39, 39.88], [-11.93, -6.84, 39.07], [-9.8, -5.61, 39.1], [-12.99, -5.01, 37.61], [-10.86, -3.78, 37.64], [-0.26, -0.1, 36.84], [-10.87, -6.23, 36.86], [-1.31, 1.73, 35.2], [-11.92, -4.39, 35.33], [-11.89, -6.82, 34.64], [-9.79, -5.61, 34.76]], "largest_force_eV_per_A": 0.013}, "notes_on_the_results": {"warnings": ["Alone, the slab of SrCuAs has states deep in its gap, as a face that isn't fully reconstructed does. Its bare levels, the dipole and the work may therefore be far from a real surface's, and so may the line-up where the crystals hardly bond.", "The Fermi level has reached r²SCAN's own valence band, whose carriers hold it back, so the barriers are less sure. The edges are read just behind the relaxed atoms.", "A negative barrier's size isn't reliable, since the edges were corrected after the charge had settled, and the k-mesh misses the band's extremum. It means that there is little or no barrier, and that the other is about the gap."]}, "run_times": ["structure search with the learned potential PET-MAD and D3 (144 atoms): 225 s on 16 vCPUs (AMD EPYC).", "r²SCAN+rVV10 potentials and edges of a bulk crystal in our DFT code (6 atoms): 8 s on 16 vCPUs (AMD EPYC).", "HSE06 band edges of a bulk crystal in our DFT code (6 atoms): 10 s on 16 vCPUs (AMD EPYC).", "r²SCAN+rVV10 relaxation of a slab in our DFT code, 3 runs (72 to 144 atoms): 613 to 8,443 s each on 16 vCPUs (AMD EPYC).", "r²SCAN+rVV10 single point of a slab in our DFT code, 3 runs (72 to 144 atoms): 871 to 5,879 s each on 16 vCPUs (AMD EPYC, Intel Xeon).", "r²SCAN+rVV10 relaxation of a slab in our DFT code, 2 runs (72 atoms): 104 to 117 s each on 16 vCPUs (AMD EPYC).", "r²SCAN+rVV10 single point of a slab in our DFT code, 2 runs (72 atoms): 91 to 125 s each on 16 vCPUs (AMD EPYC, Intel Xeon)."]}